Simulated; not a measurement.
{"formula": "Al2GeS4", "space_group": "Cccm", "property": "elastic stiffness", "method": {"name": "r²SCAN, from the stresses under small strains with the atoms relaxed, at 0 K", "program": "dft", "known_error": "In our tests of r²SCAN on semiconductors and insulators without moments, the bulk modulus was typically 6% from the measured one (167 crystals), and the shear modulus 4%, mostly too high (57)."}, "notes": ["The remaining notes are on the crystal's structure and ground state.", "The gap in r²SCAN is typically 20 to 30% too narrow, by our tests."], "caution": "Some of these results are doubtful; see the notes after them.", "structure": {"cell": {"a": 5.944, "b": 9.948, "c": 9.92}, "sites": [["Al", "8l", 0.0016, 0.265, 0], ["Ge", "4a", 0, 0, 0.25], ["S", "8k", 0.25, 0.25, 0.1719], ["S", "8l", 0.2266, 0.9201, 0]], "relaxed_in": "r²SCAN", "starting_structure": "a guess, made by putting other elements into another crystal's structure, and relaxing or resizing it with learned potentials"}, "values": {"bulk_modulus_GPa": null, "shear_modulus_GPa": null, "young_modulus_GPa": null, "poisson_ratio": null, "elastically_stable": null, "elastic_constants_GPa": null, "density_g_per_cm3": 2.89}, "ground_state": {"method": "r²SCAN", "program": "dft", "energy_above_hull_meV_per_atom": 128, "magnetic_order": "none"}, "notes_on_the_results": {"notes": ["A strain of about 1% moves atoms by up to 0.64 Å, and that cell ends about 49 meV per atom below the relaxed crystal. So the crystal is unstable, or only a small barrier keeps it from a lower structure, and there are no reliable elastic constants. Atoms of the site Ge move furthest, one of them roughly along b, under the strain ε₂ = +1%, ε₅ = −1.5% (x along a and y in the plane of a and b).", "A linear fit to the stresses all the same gives, in GPa, C₁₁ = 141, C₁₂ = 21.3, C₁₃ = 23.2, C₂₂ = 56.1, C₂₃ = 18.5, C₃₃ = 80.2, C₄₄ = −0.1, C₅₅ = 26.8, C₆₆ = 29.4 (atoms relaxed under strains of about 1%, x along a and y in the plane of a and b). By those the crystal would be mechanically unstable, but such a fit can't show that it is. These numbers may be far off, and don't count as results.", "That fit includes the lower structure's stress, so its numbers aren't this crystal's."]}, "run_times": {"this_property": ["r²SCAN relaxation in a fixed cell for the elastic constants, 6 runs (14 atoms, 75 k-points): from 11 s (5 steps) to 21 s (9 steps) on 16 vCPUs (AMD EPYC), summing to 1.8 min."]}}